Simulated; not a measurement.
{"reaction": "WBr5 + CH3SH → W(CH3S)Br4 + HBr", "what": "Protolysis in the gas: the CH3S of CH3SH takes the place of Br on W, and that leaves with its H.", "about": "One reaction of two uncharged molecules in the gas. The first is a precursor for atomic layer or chemical vapour deposition, a fragment of one or the product of its earlier exchanges, and the other a co-reactant, etchant, by-product or radical that it may meet. Such reactions run where doses overlap, and are only analogues of those on a surface. The reaction was listed by rule, so the same pair may react faster in another way, and its molecules may never have been made. Each is taken as a monomer, though some, such as BH3 and many of Al's, dimerise. Formulas show which atoms are joined, and no multiple bonds.", "method": {"program": "PySCF 2.15.1, in Gaussian basis sets with density fitting. Elements beyond Kr have scalar-relativistic core potentials, and lighter ones no relativity.", "search": "The learned potential OrbMol-v2 searched each molecule's shapes, conformers and spins. It sought the path from random guesses with the bonds half made, and by drawing the free molecules together, and followed each saddle down on both sides. Isomers of one complex are taken to interconvert freely.", "structures": "The lowest few forms of each molecule and the lowest path's saddles were relaxed in ωB97X-D3(BJ), in def2-TZVP with def2-SVP on C and H. So were that path's intermediates, and the reactants' complex and the deepest one where the potential binds them by over 34 kJ/mol, in one whole spin. That functional also gave the harmonic vibrations (by finite differences), the dipoles, the Mayer bond orders and the Hirshfeld charges, whose free atoms are spherical, spin-restricted Hartree–Fock ones.", "energies": "Single points on those structures in def2-TZVPD, with no counterpoise correction. ωB97M-V is the main method, and each molecule has the spin that is lowest in it. Open shells are unrestricted, and so is a singlet saddle, pair's complex or molecule with a partly filled d shell, where ωB97X-D3(BJ) finds that lower. Those states were tested for stability only in that functional, from which the others start. The d⁰ molecules of Cr, Ru and Os were tested too, unless a doubt says otherwise, but are taken as open shells only where all four functionals prefer that by 8 kJ/mol or more, since exact exchange favours it. Other singlet molecules are restricted and untested. r²SCAN has no exact exchange, and usually puts barriers too low. Spin–orbit coupling is left out, but for the levels of free O, OH and halogen atoms, which are from separate first-order PBE0 runs in our DFT code.", "thermal_terms": "Ideal gases at 1 bar, of rigid rotors with unscaled harmonic vibrations, each in one conformer. The entropy of modes under about 100 cm⁻¹ is damped by Grimme's formula. All the methods share these terms."}, "known_errors": ["Against measurements on small molecules, ωB97M-V missed three of our five marks. Its reaction enthalpies are off by 7 kJ/mol on average (8%) in 27 cases with no transition metal, which passed, and by 20 (24%) in 14 with one, which missed. Its 16 rates of abstraction are off threefold on average, which passed. Its 12 other rates are off twentyfold, and their changes between like cases by 106%, which missed. The worst are its only two of transition metals: Ti(NMe2)4 with NH3 is ten million times too slow, for no known reason, and Fe(CO)4 with H2, which changes spin, 20,000 times too fast. Its 20 activation energies are off by 7 kJ/mol (42%), which missed. In that order CCSD(T), which lacks that Ti case, is off by 6%, 16%, elevenfold, eightfold and 21%. Four more cases have no calculated rate. Nearly all the rates are of silanes and germanes, and none is of Mo, W, Ru, Rh or Ir, nor of an exchange between centres, a silylation, an addition to an oxo or a transfer of O.", "In 47 random cases with a rate, most of them small, a separate search from other random starts gave one over ten times higher in 1 (2%), by 300,000 times, and over ten times lower in 2.", "DFT refines only the potential's lowest saddle for a stage, unless that fails. "], "molecules": {"WBr5": {"spin": "doublet", "reacting_bonds": ["W–Br 2.39 Å, order 1.20"], "charges_e": ["W +0.39"], "dipole_D": 1.19, "symmetry_number": 2}, "CH3SH": {"spin": "singlet", "reacting_bonds": ["H–S 1.34 Å, order 0.98"], "dipole_D": 1.59, "symmetry_number": 1}, "W(CH3S)Br4": {"spin": "doublet", "reacting_bonds": ["W–S 2.23 Å, order 1.48"], "charges_e": ["W +0.37"], "dipole_D": 2.55, "symmetry_number": 1}, "HBr": {"spin": "singlet", "reacting_bonds": ["H–Br 1.42 Å, order 0.99"], "dipole_D": 0.95, "symmetry_number": 1}}, "reaction_enthalpy_at_298_K_kJ_mol": {"ωB97M-V": -22.9, "PW6B95-D3(BJ)": -25.2, "PBE0-D3(BJ)": -28.0, "r²SCAN-D4": -29.4, "range": "6.5 kJ/mol, 25% of their mean size", "signs": "agree"}, "of_which_zero_point_kJ_mol": -3.5, "reaction_entropy_at_298_K_J_mol_K": -23.4, "ωB97M-V_reaction_free_energy_at_1_bar_kJ_mol": {"100 °C": -14.1, "200 °C": -11.9, "300 °C": -9.7, "400 °C": -7.7}, "paths": [{"whole_spin": "doublet", "tries": 64, "path": "The lowest found, which DFT didn't confirm whole, so it has no rate. A lower one may exist.", "stages": [{"no_way_in": "The potential has a fall into the products' complex, but in ωB97X-D3(BJ) that starts 199 kJ/mol above the free reactants in their lowest states, so it says nothing of their barrier."}], "lowest_complexes_found": [{"what": "the reactants' complex", "enthalpy_over_the_free_reactants_at_298_K_kJ_mol": {"ωB97M-V": -71.8, "PW6B95-D3(BJ)": -75.7, "PBE0-D3(BJ)": -76.5, "r²SCAN-D4": -67.7, "range": "8.8 kJ/mol, 12% of their mean size", "signs": "agree"}, "entropy_at_298_K_J_mol_K": -171.0, "parting": ["W–Br 2.46 Å, order 1.05", "H–S 1.34 Å, order 0.94"], "forming": ["W–S 2.63 Å, order 0.56", "H–Br 2.91 Å, order 0.00"], "charge_on_the_first_reactants_atoms_e": -0.26, "spin_on_them": 1.0}]}], "doubts": ["An open 5d shell has strong spin–orbit coupling, which is left out, and can move these energies by tens of kJ/mol."], "run_times": ["search over shapes, conformers and spins, with the learned potential OrbMol-v2, 4 runs (2 to 10 atoms): 14 to 39 s each on 4 vCPUs (AMD EPYC, Intel Xeon).", "ωB97X-D3(BJ) relaxations and vibrations, and single points in four functionals, in PySCF, 2 runs (6 to 10 atoms): 1,718 to 6,955 s each on 16 vCPUs (AMD EPYC).", "ωB97X-D3(BJ) relaxations and vibrations, and single points in four functionals, in PySCF, 2 runs (2 to 6 atoms): 10 to 39 s each on 4 vCPUs (AMD EPYC).", "search for a reaction's path, with the learned potential OrbMol-v2 (12 atoms): 222 s on 16 vCPUs (AMD EPYC).", "ωB97X-D3(BJ) single points along a path, in PySCF (12 atoms): 4,677 s on 16 vCPUs (AMD EPYC).", "ωB97X-D3(BJ) relaxation of a complex, its vibrations, and single points in four functionals, in PySCF (12 atoms): 5,050 s on 16 vCPUs (AMD EPYC)."]}